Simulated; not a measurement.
{"material": "P4₂/mnm IrO₂(101) on Fm-3m PbS(110)", "family": "metals on semiconductors and insulators", "design": {"substrate": "PbS", "film": "IrO2", "fit": 1}, "method": "One abrupt interface between two stoichiometric slabs in vacuum, at 0 K, with the film strained to the substrate. Indices are on the axes of each space group's standard setting. Each crystal was relaxed beforehand in r²SCAN+rVV10 in VASP. The learned potential PET-MAD ranked its faces and endings, and with D3 chose the arrangement, and but for magnetic metals and some other magnets set the film's thinning and inner displacements and each slab's far face, which DFT holds as they are. r²SCAN+rVV10 in our DFT code (PAW, 480 eV, dipole correction) relaxed up to 6 Å on each side of the interface, and the same atoms of each slab alone, for up to three pairs of endings. The values are those of the pair with the highest work of separation less the cost of its two cuts, which is the potential's less what the bare slabs gain in DFT. Band edges are those of the unstrained bulk crystals in HSE06, plus any spin–orbit shift, lined up by the atoms' potentials in each slab's middle, and followed to the interface along any field there. The spin–orbit shifts of PbS are HSE06's own, on that build. They're how far the whole zone's edges move, against the mean potential, when the coupling is turned on.", "check_against_measurements": {"summary": "The barriers were compared with published measurements on 249 pairs, whatever face was measured and with a pair's two barriers related by its measured gap, and were 0.45 eV off for electrons and 0.53 for holes (root mean square), with the largest misses on wide gaps. Their differences between two substrates under one metal beat predicting none, though for electrons only narrowly without the gaps of over 5 eV, but those between two metals on one substrate didn't: they were 0.44 eV off against 0.38, though 70% of those measured at 0.2 eV or more had the right sign. The works were compared with those of 62 pairs, mostly from liquid drops on ceramics or glass and then raised by 28% (the median by which the solid metals' calculated surface energies exceed their liquids' measured surface tensions), and were 0.76 J/m² too high on average, most of all on nitrides, SiC and diamond, and their differences were worse than predicting none (1.04 against 0.54 J/m²). The dipole is unchecked. Where two metals' barriers were calculated to differ by 0.65 eV or more, the measured difference was typically a third of that, so a ranking of metals is the calculation's, and may not hold in real contacts. The 25 electron barriers that were calculated at 0.6 eV or less, with 1.5 eV or more for holes, were 0.5 eV too low on average. About a fifth of the library was added after this comparison: most of its magnets, ordered alloys and semimetals, every crystal of over 24 atoms, and those with Pr, Nd or a noble gas. Eleven electron barriers with those metals, seven of them Cr's, were then 0.77 eV off, or 0.43 without Cr on BN, which was 2.2 eV too low. Three more were stopped unfinished.", "properties": {"electron barrier": {"bar": "missed, with an error in a change of substrate of 0.63 eV, against a bar of 0.40 and 1.31 for predicting no change", "least_change_taken_as_resolved": "0.65 eV"}, "hole barrier": {"bar": "missed, with an error in a change of substrate of 0.80 eV, against a bar of 0.40 and 1.71 for predicting no change", "least_change_taken_as_resolved": "0.8 eV"}}, "failed": {"a barrier's change between two metals on one substrate": "an error of 0.44 eV, against a bar of 0.40 and 0.38 for predicting no change", "work of separation": "an error in a change of 1.04 J/m², against a bar of 0.45 and 0.54 for predicting no change"}}, "known_limit": "Against measurements of liquid metals on crystals with a gap, this method's works of separation did worse than predicting no change. They are those of ideal, clean faces, and can be many times the measured ones, above all on diamond, SiC and nitrides. Our DFT code often warns that a k-mesh, which is shifted off Γ, lacks the crystal's symmetry. For 107 bulk crystals with that warning, the HSE06 gaps were within 0.1 eV of VASP's. Its effect on the slabs is untested.", "warnings": ["Nothing tests how far the two crystals would react in time, or whether this interface could be grown. Other faces, endings or oxygen contents can give very different values."], "caution": "Some of these results are doubtful; see the notes after them.", "substrate": {"formula": "PbS", "space_group": "Fm-3m", "lattice_lengths_A": [5.944, 5.944, 5.944], "face": "(110)", "cells_in_the_ending": 1, "outer_planes_before_relaxing": "PbS, PbS at 2.1 Å", "on_the_relaxed_bare_face": "each element's outermost atom lies at a depth of 0.0 Å for Pb and 0.1 Å for S", "hse06_gap_eV": 0.3, "r2scan_rvv10_gap_without_spin_orbit_coupling_eV": 0.59, "spin_orbit_coupling_included": true, "bare_ionisation_energy_eV": 4.57, "bare_electron_affinity_eV": 4.27}, "film": {"formula": "IrO2", "space_group": "P4_2/mnm", "lattice_lengths_A": [4.47, 4.47, 3.159], "face": "(101)", "cells_in_the_ending": 1, "outer_planes_before_relaxing": "O₂, Ir₂ at 0.8 Å, O₂ at 1.6 Å, O₂ at 2.6 Å", "on_the_relaxed_bare_face": "each element's outermost atom lies at a depth of 0.0 Å for O and 0.8 Å for Ir", "note": "The lattice lengths are the unstrained crystal's, and the bare levels the strained film's.", "bare_work_function_eV": 5.35}, "fit": "4 cells of IrO₂(101) on 4 of PbS(110), with [1-1-1] along [1-1-2], in 99.9 Å² and 208 atoms; the film is strained by +3.7% and −1.5% in the plane and −0.7% along its normal", "values": {"electron_barrier_eV": 0.05, "hole_barrier_eV": 0.26, "work_of_separation_J_per_m2": 1.06, "shortest_distance_across_A": 2.3, "interface_dipole_eV": 1.04}, "standard_errors": {}, "definitions": {"electron_barrier_eV": "The substrate's conduction edge less the Fermi level.", "hole_barrier_eV": "The Fermi level less the substrate's valence edge.", "work_of_separation_J_per_m2": "The energy to part the interface into two relaxed slabs, with the film still strained.", "shortest_distance_across_A": "The shortest distance between an atom of the substrate and one of the film.", "interface_dipole_eV": "How far joining raises the film's levels against the substrate's, from where a common vacuum level puts them."}, "search": ["the learned potential PET-MAD, with D3's dispersion, relaxed 32 placings, and has a work of separation of 1.06 J/m² for this one", "PbS ends, before relaxing and in one cell of its face, in PbS, PbS at 2.1 Å", "IrO₂ ends, before relaxing and in one cell of its face, in O₂, Ir₂ at 0.8 Å, O₂ at 1.6 Å, O₂ at 2.6 Å"], "other_endings": [], "bonding": "shortest distance across 2.30 Å (Ir–S, the film's atom first); contacts within 1.17 times their covalent radii and 0.7 Å of both atoms' shortest: Ir–S 4.0 per nm² at 2.30–2.38 Å, O–Pb 4.0 per nm² at 2.31–2.48 Å, Ir–Pb 1.0 per nm² at 2.78 Å", "structure": {"cell_A": [[4.203, 5.944, 0.0], [-12.61, 5.944, 0.0], [0.0, 0.0, 48.0]], "symbols": "Pb S Pb S Pb S Pb S Pb S Pb S Pb S Pb S Pb S Pb S Pb S Pb S Pb S Pb S Pb S Pb S Pb S Pb S Pb S Pb S Pb S Pb S Pb S Pb S Pb S Pb S Pb S Pb S Pb S Pb S Pb S Pb S Pb S Pb S Pb S Pb S Pb S Pb S Pb S Pb S Pb S Pb S Pb S Pb S O O Ir Ir O O O O Ir Ir O O O O Ir Ir O O O O Ir Ir O O O O Ir Ir O O O O Ir Ir O O O O Ir Ir O O O O Ir Ir O O O O Ir Ir O O O O Ir Ir O O O O Ir Ir O O O O Ir Ir O O O O Ir Ir O O O O Ir Ir O O O O Ir Ir O O O O Ir Ir O O O O Ir Ir O O O O Ir Ir O O O O Ir Ir O O O O Ir Ir O O", "substrate_atoms": 88, "positions_from_the_learned_potential_A": [[-8.41, 6.17, 6.67], [-8.41, 8.83, 6.74], [-6.31, 8.96, 8.58], [-6.3, 5.98, 8.51], [-8.41, 6.03, 10.89], [-8.4, 8.81, 10.91], [-6.3, 8.92, 12.91], [-6.3, 5.94, 12.91], [-8.41, 5.94, 15.01], [-8.41, 8.92, 15.01], [-6.3, 8.92, 17.11], [-6.3, 5.94, 17.11], [-8.41, 5.94, 19.21], [-8.41, 8.92, 19.21], [-6.3, 8.92, 21.31], [-6.3, 5.94, 21.31], [-8.53, 5.96, 23.46], [-8.36, 8.9, 23.67], [-6.43, 8.95, 25.61], [-6.4, 5.77, 25.34], [-8.43, 5.44, 27.5], [-8.54, 8.05, 27.89], [-4.2, 6.17, 6.67], [-4.21, 8.83, 6.74], [-6.31, 3.02, 8.58], [-2.1, 5.98, 8.51], [-4.2, 6.03, 10.89], [-4.2, 8.81, 10.91], [-6.3, 2.97, 12.91], [-2.1, 5.94, 12.91], [-4.2, 5.94, 15.01], [-4.2, 8.92, 15.01], [-6.3, 2.97, 17.11], [-2.1, 5.94, 17.11], [-4.2, 5.94, 19.21], [-4.2, 8.92, 19.21], [-6.3, 2.97, 21.31], [-2.1, 5.94, 21.31], [-4.17, 5.83, 23.36], [-4.27, 8.87, 23.55], [-6.31, 3.03, 25.28], [-2.07, 5.76, 25.39], [-4.23, 6.32, 27.26], [-3.23, 8.88, 28.2], [0.0, 0.22, 6.67], [-0.0, 2.88, 6.74], [2.1, 3.02, 8.58], [-10.51, 5.98, 8.51], [-0.0, 0.08, 10.89], [0.0, 2.87, 10.91], [2.1, 2.97, 12.91], [-10.51, 5.94, 12.91], [0.0, 0.0, 15.01], [0.0, 2.97, 15.01], [-10.51, 8.92, 17.11], [-10.51, 5.94, 17.11], [0.0, 0.0, 19.21], [0.0, 2.97, 19.21], [2.1, 2.97, 21.31], [-10.51, 5.94, 21.31], [-0.05, 0.17, 23.57], [0.13, 3.01, 23.4], [2.17, 3.32, 25.76], [-10.55, 5.76, 25.45], [-11.66, 7.11, 28.16], [0.44, 4.56, 28.04], [0.0, 6.17, 6.67], [-4.21, 2.88, 6.74], [-2.1, 3.02, 8.58], [2.1, 5.98, 8.51], [-0.0, 6.03, 10.89], [-4.2, 2.87, 10.91], [-2.1, 2.97, 12.91], [2.1, 5.94, 12.91], [0.0, 5.94, 15.01], [-4.2, 2.97, 15.01], [-2.1, 2.97, 17.11], [2.1, 5.94, 17.11], [0.0, 5.94, 19.21], [-4.2, 2.97, 19.21], [-2.1, 2.97, 21.31], [2.1, 5.94, 21.31], [0.11, 5.91, 23.49], [-4.29, 2.96, 23.37], [-1.43, 3.26, 26.56], [2.14, 6.02, 25.48], [-0.3, 6.97, 27.5], [-3.21, 4.04, 28.34], [-10.67, 7.1, 41.33], [-7.92, 7.33, 41.27], [-9.22, 6.17, 40.52], [-7.08, 8.9, 40.52], [-8.9, 9.43, 39.75], [0.96, 3.24, 39.81], [-7.17, 8.11, 38.74], [-9.67, 6.77, 38.73], [-5.79, 6.96, 38.0], [-8.95, 8.48, 37.99], [1.89, 2.9, 37.19], [-8.21, 10.14, 37.22], [-8.97, 7.51, 36.23], [-6.24, 7.75, 36.2], [-7.57, 6.45, 35.42], [-10.73, 7.94, 35.42], [-7.24, 9.82, 34.64], [-9.97, 9.6, 34.66], [-10.72, 7.02, 33.66], [-7.98, 7.23, 33.62], [-9.32, 5.94, 32.84], [-7.24, 8.92, 32.86], [-9.02, 9.28, 32.08], [0.84, 3.13, 32.11], [-7.24, 8.06, 31.06], [-9.7, 6.7, 31.0], [-11.08, 5.41, 30.25], [-8.93, 8.53, 30.19], [1.88, 2.76, 29.52], [-8.25, 10.24, 29.57], [-4.36, 4.12, 41.33], [-1.61, 4.36, 41.27], [-2.92, 3.2, 40.52], [-0.78, 5.93, 40.52], [-2.6, 6.45, 39.75], [-5.34, 6.22, 39.81], [-0.87, 5.14, 38.74], [-3.37, 3.8, 38.73], [0.51, 3.99, 38.0], [-2.65, 5.51, 37.99], [-4.42, 5.87, 37.19], [-1.9, 7.17, 37.22], [-2.67, 4.54, 36.23], [0.06, 4.78, 36.2], [-1.27, 3.48, 35.42], [-4.42, 4.96, 35.42], [-0.93, 6.84, 34.61], [-3.66, 6.63, 34.65], [-4.43, 4.03, 33.67], [-1.7, 4.23, 33.63], [-3.05, 2.93, 32.87], [-0.95, 5.88, 32.84], [-2.69, 6.34, 32.03], [-5.45, 6.13, 32.13], [-0.99, 4.89, 31.06], [-3.52, 3.72, 31.12], [-4.77, 2.34, 30.35], [-2.75, 5.35, 30.26], [-4.49, 5.93, 29.55], [-1.77, 6.89, 29.43], [0.89, 5.61, 41.33], [3.64, 5.85, 41.27], [2.34, 4.68, 40.52], [0.27, 1.47, 40.52], [-1.55, 2.0, 39.75], [-0.09, 7.7, 39.81], [0.19, 0.68, 38.74], [1.89, 5.28, 38.73], [-11.05, 5.47, 38.0], [-1.6, 1.05, 37.99], [0.84, 7.36, 37.19], [-0.85, 2.71, 37.22], [2.59, 6.02, 36.23], [-11.5, 6.26, 36.2], [-8.62, 10.91, 35.42], [0.83, 6.45, 35.42], [0.12, 2.39, 34.63], [-2.61, 2.16, 34.66], [0.81, 5.51, 33.66], [3.56, 5.72, 33.64], [2.2, 4.42, 32.87], [0.12, 1.44, 32.88], [-1.64, 1.86, 32.09], [-0.21, 7.57, 32.13], [0.12, 0.49, 31.14], [1.76, 5.18, 31.07], [0.45, 3.82, 30.26], [-1.67, 0.91, 30.36], [0.86, 7.25, 29.54], [-0.74, 2.38, 29.46], [-5.41, 8.58, 41.33], [-2.66, 8.82, 41.27], [-3.97, 7.65, 40.52], [-6.03, 4.44, 40.52], [-7.85, 4.97, 39.75], [-6.39, 10.67, 39.81], [-6.12, 3.65, 38.74], [-4.42, 8.26, 38.73], [-4.74, 2.5, 38.0], [-7.9, 4.03, 37.99], [-5.47, 10.33, 37.19], [-7.16, 5.68, 37.22], [-3.72, 9.0, 36.23], [-5.19, 3.29, 36.2], [-2.32, 7.94, 35.42], [-5.47, 9.42, 35.42], [-6.18, 5.36, 34.62], [-8.92, 5.15, 34.65], [-5.48, 8.5, 33.66], [-2.73, 8.7, 33.63], [-4.08, 7.42, 32.85], [-6.2, 4.42, 32.84], [-7.97, 4.81, 32.06], [-6.44, 10.56, 32.14], [-6.21, 3.46, 31.08], [-4.54, 8.2, 31.06], [-5.91, 6.87, 30.38], [-7.93, 3.9, 30.23], [-5.46, 10.39, 29.38], [-7.17, 5.61, 29.56]], "relaxed_positions_A": [[-8.41, 6.17, 6.67], [-8.41, 8.83, 6.74], [-6.31, 8.96, 8.58], [-6.3, 5.98, 8.51], [-8.41, 6.03, 10.89], [-8.4, 8.81, 10.91], [-6.3, 8.92, 12.91], [-6.3, 5.94, 12.91], [-8.41, 5.94, 15.01], [-8.41, 8.92, 15.01], [-6.3, 8.92, 17.11], [-6.3, 5.94, 17.11], [-8.41, 5.94, 19.21], [-8.41, 8.92, 19.21], [-6.3, 8.92, 21.31], [-6.3, 5.94, 21.31], [-8.52, 5.97, 23.43], [-8.36, 8.9, 23.63], [-6.42, 8.93, 25.54], [-6.38, 5.77, 25.33], [-8.4, 5.32, 27.45], [-8.72, 7.88, 27.97], [-4.2, 6.17, 6.67], [-4.21, 8.83, 6.74], [-6.31, 3.02, 8.58], [-2.1, 5.98, 8.51], [-4.2, 6.03, 10.89], [-4.2, 8.81, 10.91], [-6.3, 2.97, 12.91], [-2.1, 5.94, 12.91], [-4.2, 5.94, 15.01], [-4.2, 8.92, 15.01], [-6.3, 2.97, 17.11], [-2.1, 5.94, 17.11], [-4.2, 5.94, 19.21], [-4.2, 8.92, 19.21], [-6.3, 2.97, 21.31], [-2.1, 5.94, 21.31], [-4.17, 5.86, 23.35], [-4.29, 8.86, 23.58], [-6.27, 3.02, 25.27], [-2.06, 5.83, 25.39], [-4.24, 6.29, 27.26], [-3.15, 8.84, 28.26], [0.0, 0.22, 6.67], [-0.0, 2.88, 6.74], [2.1, 3.02, 8.58], [-10.51, 5.98, 8.51], [-0.0, 0.08, 10.89], [0.0, 2.87, 10.91], [2.1, 2.97, 12.91], [-10.51, 5.94, 12.91], [0.0, 0.0, 15.01], [0.0, 2.97, 15.01], [-10.51, 8.92, 17.11], [-10.51, 5.94, 17.11], [0.0, 0.0, 19.21], [0.0, 2.97, 19.21], [2.1, 2.97, 21.31], [-10.51, 5.94, 21.31], [-0.04, 0.19, 23.56], [0.16, 3.02, 23.48], [2.15, 3.37, 25.63], [-10.54, 5.75, 25.49], [-11.57, 7.12, 28.13], [0.45, 4.57, 28.07], [0.0, 6.17, 6.67], [-4.21, 2.88, 6.74], [-2.1, 3.02, 8.58], [2.1, 5.98, 8.51], [-0.0, 6.03, 10.89], [-4.2, 2.87, 10.91], [-2.1, 2.97, 12.91], [2.1, 5.94, 12.91], [0.0, 5.94, 15.01], [-4.2, 2.97, 15.01], [-2.1, 2.97, 17.11], [2.1, 5.94, 17.11], [0.0, 5.94, 19.21], [-4.2, 2.97, 19.21], [-2.1, 2.97, 21.31], [2.1, 5.94, 21.31], [0.1, 5.97, 23.46], [-4.26, 2.97, 23.38], [-1.42, 3.3, 26.49], [2.12, 6.09, 25.46], [-0.27, 6.99, 27.49], [-3.2, 4.03, 28.33], [-10.7, 7.09, 41.34], [-7.94, 7.33, 41.27], [-9.25, 6.16, 40.52], [-7.11, 8.9, 40.53], [-8.93, 9.42, 39.76], [0.93, 3.24, 39.81], [-7.2, 8.1, 38.74], [-9.7, 6.76, 38.73], [-5.82, 6.95, 38.01], [-8.98, 8.48, 37.99], [1.86, 2.89, 37.19], [-8.24, 10.13, 37.22], [-9.0, 7.5, 36.23], [-6.27, 7.74, 36.2], [-7.6, 6.44, 35.43], [-10.75, 7.93, 35.43], [-7.26, 9.82, 34.64], [-10.0, 9.6, 34.67], [-10.74, 7.01, 33.66], [-8.02, 7.21, 33.64], [-9.35, 5.92, 32.85], [-7.27, 8.91, 32.88], [-9.05, 9.27, 32.11], [0.8, 3.12, 32.15], [-7.28, 8.0, 31.11], [-9.74, 6.68, 31.02], [-11.09, 5.38, 30.24], [-8.97, 8.48, 30.23], [1.85, 2.76, 29.6], [-8.21, 10.13, 29.58], [-4.39, 4.12, 41.34], [-1.64, 4.35, 41.27], [-2.94, 3.19, 40.52], [-0.81, 5.92, 40.53], [-2.63, 6.45, 39.76], [-5.37, 6.21, 39.81], [-0.89, 5.13, 38.74], [-3.39, 3.79, 38.73], [0.48, 3.98, 38.01], [-2.68, 5.51, 37.99], [-4.45, 5.87, 37.19], [-1.93, 7.16, 37.22], [-2.7, 4.53, 36.23], [0.03, 4.77, 36.2], [-1.3, 3.47, 35.43], [-4.45, 4.96, 35.43], [-0.96, 6.84, 34.62], [-3.68, 6.63, 34.65], [-4.46, 4.02, 33.68], [-1.74, 4.23, 33.64], [-3.08, 2.94, 32.88], [-0.99, 5.87, 32.85], [-2.71, 6.34, 32.04], [-5.47, 6.13, 32.16], [-1.02, 4.89, 31.08], [-3.54, 3.72, 31.13], [-4.81, 2.34, 30.36], [-2.77, 5.36, 30.26], [-4.5, 5.92, 29.57], [-1.79, 6.9, 29.47], [0.86, 5.6, 41.34], [3.62, 5.84, 41.27], [2.31, 4.68, 40.52], [0.24, 1.47, 40.53], [-1.58, 1.99, 39.76], [-0.12, 7.7, 39.81], [0.16, 0.67, 38.74], [1.86, 5.28, 38.73], [-11.08, 5.47, 38.01], [-1.63, 1.05, 37.99], [0.81, 7.35, 37.19], [-0.88, 2.7, 37.22], [2.56, 6.02, 36.23], [-11.52, 6.26, 36.2], [-8.65, 10.9, 35.43], [0.81, 6.44, 35.43], [0.09, 2.38, 34.64], [-2.64, 2.17, 34.67], [0.78, 5.5, 33.67], [3.53, 5.7, 33.64], [2.17, 4.41, 32.88], [0.1, 1.43, 32.89], [-1.67, 1.82, 32.13], [-0.2, 7.54, 32.12], [0.09, 0.46, 31.15], [1.74, 5.17, 31.09], [0.42, 3.83, 30.29], [-1.67, 0.93, 30.38], [0.86, 7.27, 29.59], [-0.79, 2.42, 29.53], [-5.44, 8.58, 41.34], [-2.69, 8.81, 41.27], [-4.0, 7.65, 40.52], [-6.06, 4.44, 40.53], [-7.88, 4.96, 39.76], [-6.42, 10.67, 39.81], [-6.15, 3.64, 38.74], [-4.44, 8.25, 38.73], [-4.77, 2.5, 38.01], [-7.93, 4.02, 37.99], [-5.5, 10.32, 37.19], [-7.19, 5.68, 37.22], [-3.75, 8.99, 36.23], [-5.22, 3.29, 36.2], [-2.35, 7.93, 35.43], [-5.5, 9.42, 35.43], [-6.22, 5.35, 34.63], [-8.95, 5.15, 34.65], [-5.51, 8.49, 33.67], [-2.76, 8.69, 33.64], [-4.1, 7.42, 32.86], [-6.23, 4.41, 32.86], [-7.99, 4.8, 32.08], [-6.46, 10.54, 32.14], [-6.22, 3.45, 31.12], [-4.56, 8.17, 31.07], [-5.93, 6.83, 30.4], [-7.94, 3.88, 30.26], [-5.45, 10.36, 29.38], [-7.18, 5.58, 29.62]], "largest_force_eV_per_A": 0.029}, "notes_on_the_results": {"warnings": ["Spin–orbit coupling may close or invert PbS's gap, so its edges may be out by a few tenths of an eV.", "The joined cell has rearranged, moving an atom of S in PbS by 1.7 Å, and another search could end elsewhere.", "The comparison with measurements had no search of the whole zone, and took every spin–orbit shift from r²SCAN, so it doesn't test how the edges of PbS are found here."]}, "run_times": ["structure search with the learned potential PET-MAD and D3 (208 atoms): 728 s on 16 vCPUs (AMD EPYC).", "r²SCAN+rVV10 potentials and edges of a bulk crystal in our DFT code (2 atoms): 5 s on 16 vCPUs (AMD EPYC).", "HSE06 band edges of a bulk crystal in our DFT code (2 atoms): 8 s on 16 vCPUs (AMD EPYC).", "r²SCAN+rVV10 relaxation of a slab in our DFT code, 3 runs (88 to 208 atoms): 69 to 1,118 s each on 16 vCPUs (AMD EPYC).", "r²SCAN+rVV10 single point of a slab in our DFT code (208 atoms): 253 s on 60 vCPUs (AMD EPYC).", "r²SCAN+rVV10 single point of a slab in our DFT code, 2 runs (88 to 120 atoms): 76 to 110 s each on 16 vCPUs (AMD EPYC).", "HSE06 band edges of PbS, at listed points and over the zone, in our DFT code (2 atoms): 9 s on 16 vCPUs (AMD EPYC).", "HSE06 band edges of PbS over the zone, without and with spin–orbit coupling, each started from r²SCAN, in our DFT code (2 atoms): 54 s on 16 vCPUs (Intel Xeon)."]}